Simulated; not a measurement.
{"material": "P4₂/nmc HgI₂(001) on Fm-3m RaF₂(110)", "family": "junctions of semiconductors and insulators", "design": {"substrate": "RaF2", "film": "HgI2", "fit": 1}, "method": "One abrupt interface between two stoichiometric slabs in vacuum, at 0 K, with the film strained to the substrate. Indices are on the axes of each space group's standard setting. Each crystal was relaxed beforehand in r²SCAN+rVV10 in VASP. The learned potential PET-MAD ranked its faces and endings, and with D3 chose the arrangement, and but for magnetic metals and some other magnets set the film's thinning and inner displacements and each slab's far face, which DFT holds as they are. r²SCAN+rVV10 in our DFT code (PAW, 480 eV, dipole correction) relaxed up to 6 Å on each side of the interface, and the same atoms of each slab alone, for up to three pairs of endings. The values are those of the pair with the highest work of separation less the cost of its two cuts, which is the potential's less what the bare slabs gain in DFT. Band edges are those of the unstrained bulk crystals in HSE06, plus any spin–orbit shift from r²SCAN in VASP, lined up by the atoms' potentials in each slab's middle, and followed to the interface along any field there.", "check_against_measurements": {"summary": "The valence offsets were compared with published measurements on 103 pairs, whatever face was measured, and the conduction offsets on 40, many of them derived from measured gaps. They were 0.91 and 0.93 eV off (root mean square). Half of the valence offsets were within 0.38 eV, but 19 missed by over 1 eV, and the worst by 3.9 eV. Sorted afterwards, those with a face that is said to be made neutral by a partly filled plane, or with a warning of a field, did no better than predicting no change, and those with a gap of over 6 eV were about 1.2 eV off. The work and the dipole are unchecked. About a fifth of the library was added after this comparison: most of its magnets, ordered alloys and semimetals, every crystal of over 24 atoms, and those with Pr, Nd or a noble gas.", "properties": {"valence offset": {"bar": "missed, with a mean error in a change of 0.92 eV, against a bar of 0.35 and 1.76 for predicting no change", "least_change_taken_as_resolved": "0.95 eV"}, "conduction offset": {"bar": "missed, with a mean error in a change of 0.70 eV, against a bar of 0.35 and 1.42 for predicting no change", "least_change_taken_as_resolved": "0.95 eV"}}}, "warnings": ["Nothing tests how far the two crystals would react in time, or whether this interface could be grown. Other faces, endings or oxygen contents can give very different values."], "caution": "Some of these results are doubtful; see the notes after them.", "substrate": {"formula": "RaF2", "space_group": "Fm-3m", "lattice_lengths_A": [6.355, 6.355, 6.355], "face": "(110)", "cells_in_the_ending": 1, "outer_planes_before_relaxing": "RaF₂, RaF₂ at 2.2 Å", "on_the_relaxed_bare_face": "each element's outermost atom lies at a depth of 0.0 Å for F and 0.0 Å for Ra", "hse06_gap_eV": 7.8, "r2scan_rvv10_gap_without_spin_orbit_coupling_eV": 6.5, "spin_orbit_coupling_included": true, "bare_ionisation_energy_eV": 7.79, "bare_electron_affinity_eV": -0.01}, "film": {"formula": "HgI2", "space_group": "P4_2/nmc", "lattice_lengths_A": [4.403, 4.403, 12.571], "face": "(001)", "cells_in_the_ending": 1, "outer_planes_before_relaxing": "I, Hg at 1.8 Å", "on_the_relaxed_bare_face": "each element's outermost atom lies at a depth of 0.0 Å for I and 1.7 Å for Hg", "note": "The lattice lengths are the unstrained crystal's, and the bare levels the strained film's.", "hse06_gap_eV": 1.77, "r2scan_rvv10_gap_without_spin_orbit_coupling_eV": 1.47, "spin_orbit_coupling_included": true, "bare_ionisation_energy_eV": 6.22, "bare_electron_affinity_eV": 4.45}, "fit": "3 cells of HgI₂(001) on 2 of RaF₂(110), with [100] along [1-10], in 57.1 Å² and 90 atoms; the film is strained by +2.1% and −3.8% in the plane and +1.1% along its normal", "values": {"valence_offset_eV": 3.15, "conduction_offset_eV": -2.89, "work_of_separation_J_per_m2": 0.11, "shortest_distance_across_A": 2.35, "interface_dipole_eV": 1.58, "alignment": "straddling (type I), with the lower conduction edge in HgI₂ and the higher valence edge in HgI₂"}, "standard_errors": {}, "definitions": {"valence_offset_eV": "The film's valence edge less the substrate's.", "conduction_offset_eV": "The film's conduction edge less the substrate's.", "work_of_separation_J_per_m2": "The energy to part the interface into two relaxed slabs, with the film still strained.", "shortest_distance_across_A": "The shortest distance between an atom of the substrate and one of the film.", "interface_dipole_eV": "How far joining raises the film's levels against the substrate's, from where a common vacuum level puts them."}, "search": ["the learned potential PET-MAD, with D3's dispersion, relaxed 32 placings, and has a work of separation of 1.06 J/m² for this one", "RaF₂ ends, before relaxing and in one cell of its face, in RaF₂, RaF₂ at 2.2 Å", "HgI₂ ends, before relaxing and in one cell of its face, in I, Hg at 1.8 Å"], "other_endings": [], "bonding": "shortest distance across 2.35 Å (Hg–F, the film's atom first); contacts within 1.17 times their covalent radii and 0.7 Å of both atoms' shortest: I–Ra 7.0 per nm² at 3.56–3.91 Å", "structure": {"cell_A": [[4.494, 0.0, 0.0], [0.0, 12.71, 0.0], [0.0, 0.0, 57.6]], "symbols": "Ra F F Ra F F Ra F F Ra F F Ra F F Ra F F Ra F F Ra F F Ra F F Ra F F Ra F F Ra F F Ra F F Ra F F Ra F F Ra F F Ra F F Ra F F I Hg I I Hg I I Hg I I Hg I I Hg I I Hg I I Hg I I Hg I I Hg I I Hg I I Hg I I Hg I", "substrate_atoms": 54, "positions_from_the_learned_potential_A": [[4.47, 0.01, 7.05], [2.22, 1.49, 7.14], [2.22, 4.89, 7.18], [2.24, 3.18, 9.22], [4.49, 4.8, 9.3], [4.49, 1.55, 9.29], [0.0, 0.0, 11.61], [2.25, 1.59, 11.61], [2.25, 4.77, 11.61], [2.25, 3.18, 13.86], [0.0, 4.77, 13.86], [0.0, 1.59, 13.86], [0.0, 0.0, 16.1], [2.25, 1.59, 16.1], [2.25, 4.77, 16.1], [2.25, 3.18, 18.35], [0.0, 4.77, 18.35], [0.0, 1.59, 18.35], [0.02, 12.68, 20.74], [2.25, 1.84, 20.61], [2.24, 4.83, 20.48], [2.26, 3.25, 22.94], [0.01, 4.74, 22.8], [0.01, 1.75, 22.85], [0.24, 0.29, 25.24], [2.47, 1.56, 24.93], [2.24, 4.56, 25.2], [4.47, 6.36, 7.05], [2.22, 7.84, 7.14], [2.22, 11.24, 7.18], [2.24, 9.53, 9.22], [4.49, 11.16, 9.3], [4.49, 7.9, 9.29], [0.0, 6.36, 11.61], [2.25, 7.94, 11.61], [2.25, 11.12, 11.61], [2.25, 9.53, 13.86], [0.0, 11.12, 13.86], [0.0, 7.94, 13.86], [0.0, 6.36, 16.1], [2.25, 7.94, 16.1], [2.25, 11.12, 16.1], [2.25, 9.53, 18.35], [0.0, 11.12, 18.35], [0.0, 7.94, 18.35], [4.48, 6.4, 20.7], [2.22, 7.93, 20.52], [2.24, 11.98, 19.48], [2.27, 9.38, 22.95], [4.29, 10.1, 21.22], [0.04, 7.91, 22.83], [0.01, 6.07, 25.19], [2.28, 6.75, 23.72], [1.66, 12.01, 22.95], [2.21, 1.26, 50.55], [4.45, 1.24, 48.84], [4.46, 11.84, 46.98], [2.2, 1.25, 44.26], [2.2, 11.84, 42.4], [4.45, 11.84, 40.69], [2.21, 1.25, 37.9], [4.45, 1.25, 36.18], [4.45, 11.84, 34.32], [2.23, 1.25, 31.75], [1.96, 11.46, 30.55], [2.43, 12.43, 27.91], [2.21, 9.73, 50.55], [4.45, 9.72, 48.84], [4.46, 7.6, 46.98], [2.2, 9.72, 44.26], [2.2, 7.6, 42.4], [4.45, 7.6, 40.69], [2.21, 9.72, 37.9], [4.45, 9.72, 36.18], [4.45, 7.6, 34.32], [4.32, 9.7, 30.76], [2.26, 6.85, 28.17], [0.05, 9.55, 25.92], [2.21, 5.5, 50.55], [4.45, 5.48, 48.84], [4.46, 3.36, 46.98], [2.2, 5.48, 44.26], [2.2, 3.36, 42.4], [4.45, 3.37, 40.69], [2.21, 5.49, 37.9], [4.45, 5.48, 36.18], [4.45, 3.37, 34.32], [1.97, 5.67, 31.3], [2.75, 3.45, 29.96], [0.21, 3.26, 27.96]], "relaxed_positions_A": [[4.47, 0.01, 7.05], [2.22, 1.49, 7.14], [2.22, 4.89, 7.18], [2.24, 3.18, 9.22], [4.49, 4.8, 9.3], [4.49, 1.55, 9.29], [0.0, 0.0, 11.61], [2.25, 1.59, 11.61], [2.25, 4.77, 11.61], [2.25, 3.18, 13.86], [0.0, 4.77, 13.86], [0.0, 1.59, 13.86], [0.0, 0.0, 16.1], [2.25, 1.59, 16.1], [2.25, 4.77, 16.1], [2.25, 3.18, 18.35], [0.0, 4.77, 18.35], [0.0, 1.59, 18.35], [0.0, 12.68, 20.58], [2.25, 1.61, 20.63], [2.25, 4.74, 20.65], [2.25, 3.09, 22.83], [0.0, 4.7, 23.03], [-0.0, 1.58, 22.82], [-0.02, -0.0, 25.06], [2.23, 1.59, 24.97], [2.3, 5.83, 26.71], [4.47, 6.36, 7.05], [2.22, 7.84, 7.14], [2.22, 11.24, 7.18], [2.24, 9.53, 9.22], [4.49, 11.16, 9.3], [4.49, 7.9, 9.29], [0.0, 6.36, 11.61], [2.25, 7.94, 11.61], [2.25, 11.12, 11.61], [2.25, 9.53, 13.86], [0.0, 11.12, 13.86], [0.0, 7.94, 13.86], [0.0, 6.36, 16.1], [2.25, 7.94, 16.1], [2.25, 11.12, 16.1], [2.25, 9.53, 18.35], [0.0, 11.12, 18.35], [0.0, 7.94, 18.35], [4.5, 6.37, 20.63], [2.25, 7.92, 20.56], [2.25, 11.14, 20.56], [2.26, 9.55, 22.85], [4.5, 11.18, 22.83], [0.02, 7.95, 22.8], [0.05, 6.41, 25.12], [2.29, 7.56, 24.56], [2.23, 11.27, 24.88], [2.32, 1.75, 50.95], [4.56, 1.73, 49.24], [4.56, 12.33, 47.38], [2.31, 1.74, 44.67], [2.31, 12.33, 42.81], [4.56, 12.33, 41.09], [2.32, 1.74, 38.3], [4.56, 1.74, 36.58], [4.56, 12.33, 34.72], [2.01, 1.73, 31.76], [1.65, 11.76, 30.95], [2.14, 12.36, 28.16], [2.32, 10.22, 50.95], [4.56, 10.21, 49.24], [4.56, 8.09, 47.38], [2.31, 10.21, 44.67], [2.31, 8.09, 42.81], [4.56, 8.09, 41.09], [2.32, 10.21, 38.3], [4.56, 10.21, 36.58], [4.56, 8.09, 34.72], [3.97, 10.14, 31.54], [2.61, 7.17, 28.62], [0.06, 8.88, 27.68], [2.32, 5.99, 50.95], [4.56, 5.97, 49.24], [4.56, 3.85, 47.38], [2.31, 5.97, 44.67], [2.31, 3.85, 42.81], [4.56, 3.86, 41.09], [2.32, 5.98, 38.3], [4.56, 5.98, 36.58], [4.56, 3.86, 34.72], [1.8, 5.99, 30.84], [2.24, 2.44, 29.05], [-0.04, 3.57, 27.8]], "largest_force_eV_per_A": 0.071}, "notes_on_the_results": {"warnings": ["The joined cell has rearranged, moving an atom of F in RaF₂ by 1.9 Å and an atom of I in HgI₂ by 4.6 Å, and another search could end elsewhere.", "Alone, the slab of HgI₂ has rearranged, moving an atom of Hg by 2.5 Å. Its bare levels are that slab's, and the work is measured against it."]}, "run_times": ["structure search with the learned potential PET-MAD and D3 (90 atoms): 237 s on 16 vCPUs (AMD EPYC).", "r²SCAN+rVV10 potentials and edges of a bulk crystal in our DFT code (3 atoms): 5 s on 16 vCPUs (AMD EPYC).", "HSE06 band edges of a bulk crystal in our DFT code (3 atoms): 33 s on 16 vCPUs (AMD EPYC).", "r²SCAN+rVV10 potentials and edges of a bulk crystal in our DFT code (6 atoms): 5 s on 16 vCPUs (AMD EPYC).", "HSE06 band edges of a bulk crystal in our DFT code (6 atoms): 13 s on 16 vCPUs (AMD EPYC).", "r²SCAN+rVV10 relaxation of a slab in our DFT code, 4 runs (54 to 90 atoms): 434 to 6,599 s each on 16 vCPUs (AMD EPYC, Intel Xeon).", "r²SCAN+rVV10 single point of a slab in our DFT code, 2 runs (54 to 90 atoms): 106 to 794 s each on 16 vCPUs (AMD EPYC).", "r²SCAN+rVV10 relaxation of a slab in our DFT code (36 atoms): 158 s on 16 vCPUs (Intel Xeon).", "r²SCAN+rVV10 single point of a slab in our DFT code (36 atoms): 46 s on 16 vCPUs (AMD EPYC)."]}